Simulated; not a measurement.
{"material": "I4₁/amd ScVO₄(101) on P2₁/m HfSe₃(001)", "family": "junctions of semiconductors and insulators", "design": {"substrate": "HfSe3", "film": "ScVO4", "fit": 1}, "method": "One abrupt interface between two stoichiometric slabs in vacuum, at 0 K, with the film strained to the substrate. Each crystal was relaxed beforehand in r²SCAN+rVV10 in VASP. The learned potential PET-MAD ranked its faces and endings, and with D3 chose the arrangement, and but for a ferromagnet set the film's thinning and inner displacements and each slab's far face, which DFT holds as they are. r²SCAN+rVV10 in our DFT code (PAW, 480 eV, dipole correction) relaxed up to 6 Å on each side of the interface, and the same atoms of each slab alone, for up to three pairs of endings. The values are those of the pair with the highest work of separation less what its two cuts cost in the potential. Band edges are those of the unstrained bulk crystals in HSE06, plus any spin–orbit shift from r²SCAN in VASP, lined up by the atoms' potentials in each slab's middle, and followed to the interface along any field there.", "check_against_measurements": {"summary": "The valence offsets were compared with published measurements on 103 pairs, whatever face was measured, and the conduction offsets on 40, many of them derived from measured gaps. They were 0.91 and 0.93 eV off (root mean square). Half of the valence offsets were within 0.38 eV, but 19 missed by over 1 eV, and the worst by 3.9 eV. Sorted afterwards, those with a face that is said to be made neutral by a partly filled plane, or with a warning of a field, did no better than predicting no change, and those with a gap of over 6 eV were about 1.2 eV off. The work and the dipole are unchecked. About a fifth of the library was added after this comparison: most of its magnets, ordered alloys and semimetals, every crystal of over 24 atoms, and those with Pr, Nd or a noble gas.", "properties": {"valence offset": {"bar": "missed, with a mean error in a change of 0.92 eV, against a bar of 0.35 and 1.76 for predicting no change", "least_change_taken_as_resolved": "0.95 eV"}, "conduction offset": {"bar": "missed, with a mean error in a change of 0.70 eV, against a bar of 0.35 and 1.42 for predicting no change", "least_change_taken_as_resolved": "0.95 eV"}}}, "warnings": ["Nothing tests whether the two crystals would react, or whether this interface could be grown. Other faces, endings or oxygen contents can give very different values."], "substrate": {"formula": "HfSe3", "space_group": "P2_1/m", "lattice_lengths_A": [5.377, 3.723, 9.495], "face": "(001)", "cells_in_the_ending": 1, "outer_planes_before_relaxing": "Se₂, Hf at 1.6 Å, Se at 2.6 Å", "hse06_gap_eV": 0.83, "spin_orbit_coupling_included": true, "bare_ionisation_energy_eV": 5.62, "bare_electron_affinity_eV": 4.79}, "film": {"formula": "ScVO4", "space_group": "I4_1/amd", "lattice_lengths_A": [6.775, 6.775, 6.118], "face": "(101)", "cells_in_the_ending": 1, "outer_planes_before_relaxing": "Sc, O₃ at 0.4 Å, VO at 1.1 Å, VO at 2.3 Å", "hse06_gap_eV": 4.14, "spin_orbit_coupling_included": false, "bare_ionisation_energy_eV": 7.79, "bare_electron_affinity_eV": 3.65}, "fit": "2 cells of ScVO₄(101) on 3 of HfSe₃(001), with [010] along [1-10], in 60.1 Å² and 168 atoms; the film is strained by +0.8% and −3.7% in the plane and +1.9% along its normal", "values": {"valence_offset_eV": -1.68, "conduction_offset_eV": 1.63, "work_of_separation_J_per_m2": 0.38, "shortest_distance_across_A": 3.04, "interface_dipole_eV": 0.49, "alignment": "straddling (type I), with the lower conduction edge in HfSe₃ and the higher valence edge in HfSe₃"}, "standard_errors": {}, "definitions": {"valence_offset_eV": "The film's valence edge less the substrate's.", "conduction_offset_eV": "The film's conduction edge less the substrate's.", "work_of_separation_J_per_m2": "The energy to part the interface into two relaxed slabs, with the film still strained.", "shortest_distance_across_A": "The shortest distance between an atom of the substrate and one of the film.", "interface_dipole_eV": "How far joining raises the film's levels against the substrate's, from where a common vacuum level puts them."}, "search": ["the learned potential PET-MAD, with D3's dispersion, relaxed 32 placings, and has a work of separation of 0.42 J/m² for this one", "HfSe₃ ends, before relaxing and in one cell of its face, in Se₂, Hf at 1.6 Å, Se at 2.6 Å", "ScVO₄ ends, before relaxing and in one cell of its face, in Sc, O₃ at 0.4 Å, VO at 1.1 Å, VO at 2.3 Å"], "other_endings": [], "bonding": "shortest distance across 3.04 Å (Sc–Se, the film's atom first); contacts within 1.17 times their covalent radii and 0.7 Å of both atoms' shortest: Sc–Se 3.3 per nm² at 3.04–3.06 Å", "structure": {"cell_A": [[3.723, 5.377, 0.0], [-7.446, 5.377, 0.0], [0.0, 0.0, 60.48]], "symbols": "Se Se Hf Se Se Hf Se Se Se Se Hf Se Se Hf Se Se Se Se Hf Se Se Hf Se Se Se Se Hf Se Se Hf Se Se Se Se Hf Se Se Hf Se Se Se Se Hf Se Se Hf Se Se Se Se Hf Se Se Hf Se Se Se Se Hf Se Se Hf Se Se Se Se Hf Se Se Hf Se Se Sc O O O O V V O O O O Sc Sc O O O O V V O O O O Sc Sc O O O O V V O O O O Sc Sc O O O O V V O O O O Sc Sc O O O O V V O O O O Sc Sc O O O O V V O O O O Sc Sc O O O O V V O O O O Sc Sc O O O O V V O O O O Sc", "substrate_atoms": 72, "positions_from_the_learned_potential_A": [[-6.51, 5.16, 7.85], [-2.8, 7.52, 7.87], [-0.93, 6.34, 9.47], [-4.65, 3.65, 10.46], [-2.79, 6.33, 11.44], [-2.79, 9.02, 12.43], [-0.93, 7.83, 14.03], [-4.65, 4.82, 14.06], [-2.79, 6.39, 17.27], [-2.79, 8.75, 17.3], [-0.93, 7.56, 18.9], [-4.65, 4.88, 19.88], [-2.79, 7.56, 20.87], [-6.52, 4.88, 21.85], [-4.65, 3.68, 23.44], [-0.93, 6.05, 23.48], [-2.79, 7.62, 26.69], [-2.79, 9.99, 26.72], [-4.65, 3.42, 28.32], [-0.94, 6.11, 29.3], [-2.79, 8.78, 30.28], [-2.81, 6.09, 31.29], [-4.66, 4.89, 32.82], [-0.97, 7.24, 32.97], [0.93, 5.16, 7.85], [0.92, 2.14, 7.87], [-4.66, 6.34, 9.47], [-4.65, 9.03, 10.46], [-6.52, 6.33, 11.44], [0.93, 3.65, 12.43], [-4.65, 7.83, 14.03], [2.79, 4.82, 14.06], [-6.52, 6.39, 17.27], [0.93, 3.38, 17.3], [-4.65, 7.56, 18.9], [2.79, 4.88, 19.88], [0.93, 2.18, 20.87], [0.93, 4.88, 21.85], [-4.65, 9.06, 23.44], [-4.65, 6.05, 23.48], [0.93, 2.24, 26.69], [0.93, 4.61, 26.72], [-4.65, 8.79, 28.32], [-4.64, 6.11, 29.29], [0.94, 3.41, 30.28], [-6.48, 6.1, 31.26], [2.79, 4.88, 32.74], [-4.66, 7.24, 32.95], [-2.79, 5.16, 7.85], [-2.8, 2.14, 7.87], [-0.93, 0.96, 9.47], [-0.93, 3.65, 10.46], [0.93, 6.33, 11.44], [-2.79, 3.65, 12.43], [-0.93, 2.45, 14.03], [-0.93, 4.82, 14.06], [0.93, 6.39, 17.27], [-2.79, 3.38, 17.3], [-0.93, 2.18, 18.9], [-0.93, 4.88, 19.88], [-2.79, 2.18, 20.87], [-2.79, 4.88, 21.85], [-0.93, 3.68, 23.44], [2.79, 6.05, 23.48], [-2.79, 2.24, 26.69], [-2.79, 4.61, 26.72], [-0.93, 3.42, 28.32], [-0.93, 0.74, 29.3], [-2.79, 3.41, 30.29], [0.93, 6.11, 31.26], [-0.91, 4.89, 32.8], [-0.9, 1.86, 32.94], [-0.48, 6.46, 52.31], [-3.68, 10.4, 52.63], [-5.21, 8.22, 52.63], [-2.28, 7.71, 52.02], [1.09, 5.3, 52.11], [2.45, 4.32, 51.84], [-2.16, 7.64, 50.4], [-0.74, 6.62, 50.29], [2.54, 4.25, 50.08], [-1.71, 1.69, 49.64], [-0.24, 3.8, 49.65], [0.7, 5.56, 49.14], [-3.9, 8.89, 48.33], [0.37, 7.39, 47.78], [-1.12, 5.29, 47.8], [1.72, 4.83, 47.55], [-2.34, 7.79, 47.08], [-1.0, 6.78, 46.96], [1.93, 4.68, 45.86], [-4.18, 9.05, 45.73], [-0.8, 6.63, 45.28], [0.6, 4.07, 44.99], [2.02, 6.18, 45.02], [-2.69, 8.0, 44.61], [0.27, 5.88, 43.59], [-3.02, 9.82, 43.19], [-4.44, 7.7, 43.18], [-1.62, 7.24, 42.92], [1.76, 4.83, 42.45], [-4.35, 9.19, 42.33], [-1.42, 7.1, 41.23], [-0.07, 6.09, 41.11], [-4.18, 9.1, 40.63], [-0.94, 1.13, 40.42], [0.54, 3.22, 40.41], [1.48, 4.99, 39.87], [-3.13, 8.31, 39.06], [1.16, 6.83, 38.53], [-0.31, 4.71, 38.54], [2.49, 4.16, 38.15], [-1.69, 7.26, 37.89], [-0.26, 6.25, 37.78], [2.57, 4.15, 36.39], [-3.5, 8.62, 36.0], [-0.15, 6.17, 36.15], [1.26, 3.51, 35.53], [2.72, 5.69, 35.77], [-1.93, 7.43, 35.84], [-6.07, 6.46, 52.31], [-1.82, 5.03, 52.63], [-3.34, 2.84, 52.63], [-0.42, 2.34, 52.02], [-4.49, 5.3, 52.11], [-3.13, 4.32, 51.84], [-0.3, 2.27, 50.4], [-6.32, 6.62, 50.29], [-3.05, 4.25, 50.08], [-3.57, 7.06, 49.64], [-2.1, 9.18, 49.65], [-4.89, 5.56, 49.14], [-2.04, 3.52, 48.33], [-5.22, 7.39, 47.78], [-6.7, 5.29, 47.8], [-3.86, 4.83, 47.55], [-0.48, 2.41, 47.08], [0.86, 1.4, 46.96], [-3.66, 4.68, 45.86], [-2.31, 3.68, 45.73], [-6.38, 6.63, 45.28], [-4.99, 4.07, 44.99], [-3.56, 6.18, 45.02], [-0.83, 2.62, 44.61], [-5.32, 5.88, 43.59], [-1.16, 4.44, 43.19], [-2.58, 2.32, 43.18], [0.24, 1.87, 42.92], [-3.83, 4.83, 42.45], [-2.48, 3.82, 42.33], [0.44, 1.72, 41.23], [-5.66, 6.09, 41.11], [-2.31, 3.72, 40.63], [-2.81, 6.51, 40.43], [-1.32, 8.6, 40.4], [-4.11, 5.0, 39.87], [-1.26, 2.96, 39.05], [-4.43, 6.8, 38.53], [-5.92, 4.7, 38.52], [-3.07, 4.28, 38.16], [0.2, 1.9, 37.9], [-5.85, 6.23, 37.77], [-2.99, 4.21, 36.41], [-1.63, 3.24, 36.12], [-5.74, 6.19, 36.13], [-4.33, 3.52, 35.68], [-2.83, 5.67, 35.57], [-0.07, 2.08, 35.84]], "relaxed_positions_A": [[-6.51, 5.16, 7.85], [-2.8, 7.52, 7.87], [-0.93, 6.34, 9.47], [-4.65, 3.65, 10.46], [-2.79, 6.33, 11.44], [-2.79, 9.02, 12.43], [-0.93, 7.83, 14.03], [-4.65, 4.82, 14.06], [-2.79, 6.39, 17.27], [-2.79, 8.75, 17.3], [-0.93, 7.56, 18.9], [-4.65, 4.88, 19.88], [-2.79, 7.56, 20.87], [-6.52, 4.88, 21.85], [-4.65, 3.68, 23.44], [-0.93, 6.05, 23.48], [-2.79, 7.62, 26.69], [-2.79, 9.99, 26.72], [-4.65, 3.42, 28.32], [-0.93, 6.11, 29.3], [-2.79, 8.78, 30.28], [-2.81, 6.09, 31.27], [-4.66, 4.88, 32.82], [-0.96, 7.24, 32.95], [0.93, 5.16, 7.85], [0.92, 2.14, 7.87], [-4.66, 6.34, 9.47], [-4.65, 9.03, 10.46], [-6.52, 6.33, 11.44], [0.93, 3.65, 12.43], [-4.65, 7.83, 14.03], [2.79, 4.82, 14.06], [-6.52, 6.39, 17.27], [0.93, 3.38, 17.3], [-4.65, 7.56, 18.9], [2.79, 4.88, 19.88], [0.93, 2.18, 20.87], [0.93, 4.88, 21.85], [-4.65, 9.06, 23.44], [-4.65, 6.05, 23.48], [0.93, 2.24, 26.69], [0.93, 4.61, 26.72], [-4.65, 8.79, 28.32], [-4.65, 6.1, 29.28], [0.93, 3.41, 30.28], [-6.49, 6.1, 31.25], [2.79, 4.89, 32.76], [-4.65, 7.23, 32.95], [-2.79, 5.16, 7.85], [-2.8, 2.14, 7.87], [-0.93, 0.96, 9.47], [-0.93, 3.65, 10.46], [0.93, 6.33, 11.44], [-2.79, 3.65, 12.43], [-0.93, 2.45, 14.03], [-0.93, 4.82, 14.06], [0.93, 6.39, 17.27], [-2.79, 3.38, 17.3], [-0.93, 2.18, 18.9], [-0.93, 4.88, 19.88], [-2.79, 2.18, 20.87], [-2.79, 4.88, 21.85], [-0.93, 3.68, 23.44], [2.79, 6.05, 23.48], [-2.79, 2.24, 26.69], [-2.79, 4.61, 26.72], [-0.93, 3.42, 28.32], [-0.93, 0.74, 29.29], [-2.8, 3.41, 30.29], [0.93, 6.11, 31.25], [-0.92, 4.88, 32.8], [-0.91, 1.87, 32.94], [-0.48, 6.47, 52.31], [-3.68, 10.42, 52.63], [-5.21, 8.23, 52.63], [-2.28, 7.72, 52.02], [1.09, 5.31, 52.11], [2.45, 4.33, 51.84], [-2.16, 7.65, 50.39], [-0.74, 6.64, 50.29], [2.54, 4.26, 50.08], [-1.71, 1.7, 49.64], [-0.24, 3.82, 49.64], [0.7, 5.57, 49.14], [-3.91, 8.9, 48.33], [0.37, 7.4, 47.78], [-1.12, 5.3, 47.8], [1.72, 4.84, 47.54], [-2.35, 7.8, 47.08], [-1.0, 6.79, 46.96], [1.92, 4.69, 45.86], [-4.18, 9.06, 45.73], [-0.8, 6.64, 45.28], [0.6, 4.08, 44.99], [2.02, 6.19, 45.02], [-2.69, 8.01, 44.61], [0.27, 5.89, 43.59], [-3.02, 9.83, 43.19], [-4.44, 7.71, 43.18], [-1.62, 7.25, 42.92], [1.76, 4.84, 42.45], [-4.35, 9.2, 42.33], [-1.42, 7.11, 41.23], [-0.08, 6.1, 41.1], [-4.17, 9.11, 40.63], [-0.94, 1.14, 40.42], [0.55, 3.24, 40.42], [1.46, 5.01, 39.9], [-3.14, 8.33, 39.05], [1.14, 6.86, 38.55], [-0.32, 4.73, 38.56], [2.46, 4.21, 38.17], [-1.69, 7.26, 37.9], [-0.26, 6.26, 37.79], [2.56, 4.17, 36.43], [-3.5, 8.6, 36.14], [-0.14, 6.18, 36.16], [1.26, 3.52, 35.58], [2.75, 5.69, 35.76], [-1.93, 7.44, 35.85], [-6.07, 6.47, 52.31], [-1.82, 5.04, 52.63], [-3.35, 2.86, 52.63], [-0.42, 2.35, 52.02], [-4.5, 5.31, 52.11], [-3.13, 4.33, 51.84], [-0.3, 2.28, 50.39], [-6.32, 6.64, 50.29], [-3.05, 4.26, 50.08], [-3.57, 7.07, 49.64], [-2.1, 9.19, 49.64], [-4.89, 5.57, 49.14], [-2.04, 3.53, 48.33], [-5.22, 7.4, 47.78], [-6.7, 5.3, 47.8], [-3.86, 4.84, 47.54], [-0.48, 2.42, 47.08], [0.86, 1.41, 46.96], [-3.66, 4.69, 45.86], [-2.32, 3.69, 45.73], [-6.38, 6.64, 45.28], [-4.99, 4.08, 44.99], [-3.56, 6.19, 45.02], [-0.83, 2.63, 44.61], [-5.32, 5.89, 43.59], [-1.16, 4.45, 43.19], [-2.58, 2.34, 43.18], [0.24, 1.88, 42.92], [-3.83, 4.84, 42.45], [-2.49, 3.83, 42.33], [0.44, 1.73, 41.23], [-5.66, 6.1, 41.1], [-2.31, 3.73, 40.64], [-2.81, 6.53, 40.43], [-1.31, 8.61, 40.41], [-4.13, 5.02, 39.91], [-1.26, 2.97, 39.03], [-4.45, 6.83, 38.55], [-5.93, 4.71, 38.55], [-3.11, 4.33, 38.19], [0.2, 1.9, 37.92], [-5.85, 6.24, 37.78], [-2.99, 4.22, 36.45], [-1.63, 3.23, 36.27], [-5.74, 6.19, 36.14], [-4.32, 3.52, 35.7], [-2.8, 5.67, 35.6], [-0.07, 2.08, 35.86]], "largest_force_eV_per_A": 0.048}, "run_times": ["structure search with the learned potential PET-MAD and D3 (168 atoms): 279 s on 16 vCPUs (Intel Xeon).", "r²SCAN+rVV10 potentials and edges of a bulk crystal in our DFT code, 2 runs (8 to 12 atoms): 6 to 7 s each on 16 vCPUs (AMD EPYC).", "HSE06 band edges of a bulk crystal in our DFT code, 2 runs (8 to 12 atoms): 10 to 15 s each on 16 vCPUs (AMD EPYC).", "r²SCAN+rVV10 relaxation of a slab in our DFT code, 3 runs (72 to 168 atoms): 67 to 1,121 s each on 16 vCPUs (AMD EPYC).", "r²SCAN+rVV10 single point of a slab in our DFT code, 3 runs (72 to 168 atoms): 31 to 310 s each on 16 vCPUs (AMD EPYC)."]}